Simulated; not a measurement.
{"formula": "Cs6RaCl8", "space_group": "Fm-3m", "property": "orbital make-up of the electronic states", "method": {"name": "r²SCAN+rVV10, with Löwdin's projections of the states", "program": "our DFT code", "known_error": "In our tests on 61 crystals, our DFT code and VASP agreed within 0.05 eV on a centre and 1 point on a share nine times in ten, but another choice of orbitals often changes a share by 10 to 60% of itself, and typically moves a centre by 0.1 eV, or by 0.3 for an early metal's d and 0.7 for a metal's p."}, "notes": ["Our DFT code projects the states on free atoms' orbitals, made orthogonal by Löwdin's method, and our own script averages over energy, so counts and shares are approximate.", "A shell's centre is the mean energy of the middle 80% of its filled states, over all its element's atoms, and its marks are the means around their 10% and 90% points. Its count includes its share of the bonds, so a formally empty shell has one too.", "Energies are from the valence-band top, and states are counted down to −17 eV. A shell may have gaps between its marks, so its centre is a mean and needn't be a level. Weight in a distant band can pull a mark far out, and the centre too.", "The shares of the highest filled and the lowest empty state are means over any states that are degenerate with them. Those within 0.3 eV can differ, since a flatter band nearby can outweigh that state.", "The empty d shell of Ra is projected on for the shares, and not for the counts.", "The empty d shell of Cs isn't projected on, so the other atoms' shares take in part of that weight.", "The d shell of Ra is wide enough to take in part of the neighbours' states, so its weight in the filled states can be too high.", "These states are calculated without spin–orbit coupling, which would split Cs 5p.", "The remaining notes are on the crystal's structure and ground state.", "Nearly all the compounds of Ra from which the hull is built are copies of like elements' compounds, so a missing competing phase is likelier than usual.", "The gap of a halide in r²SCAN+rVV10 is typically 25 to 35% too narrow, by our tests."], "caution": "Some of these results are doubtful; see the notes after them.", "structure": {"cell": {"a": 13.869}, "sites": [["Cs", "24d", 0, 0.25, 0.25], ["Ra", "4a", 0, 0, 0], ["Cl", "8c", 0.25, 0.25, 0.25], ["Cl", "24e", 0.2255, 0, 0]], "relaxed_in": "r²SCAN+rVV10", "starting_structure": "a guess, made by putting other elements into another crystal's structure, with its cell estimated from like compounds, by learned potentials and a fit to DFT's volumes"}, "values": {"filled_shells": {"Cs 5p": {"electrons_per_atom": 6.0, "centre_eV": -5.81, "lower_mark_eV": -6.0, "upper_mark_eV": -5.7}, "Cl 3p": {"electrons_per_atom": 5.8, "centre_eV": -0.34, "lower_mark_eV": -0.7, "upper_mark_eV": -0.1}}, "shares_within_0.3_eV_of_the_valence_band_top_percent": {"Cl 3p": 95, "the rest": 4}, "shares_within_0.3_eV_of_the_conduction_band_bottom_percent": {"Cl 3p": 1, "the rest": 99}, "shares_of_the_highest_filled_state_percent": {"Cl 3p": 95, "the rest": 5}, "shares_of_the_lowest_empty_state_percent": {"the rest": 100}}, "ground_state": {"method": "r²SCAN+rVV10", "program": "our DFT code", "energy_above_hull_meV_per_atom": 71, "magnetic_order": "none"}, "notes_on_the_results": {"notes": ["The highest energy at which Cs 5p holds most of the states is −5.65 eV, and the next band begins 4.70 eV above that.", "The rest of the states lies in shells that aren't named, such as most elements' outer s, or in no orbital, as between the atoms. At the conduction-band bottom it is so large that the named shells are a poor description. Most metals' empty p shells aren't projected on, so their neighbours' counts and shares take in part of that weight."]}, "run_times": {"this_property": ["Our DFT code, r²SCAN+rVV10 single point with density of states, 2 runs (15 atoms, 3×3×3 k-mesh, 7×7×7 k-mesh for the density of states): 19 to 21 s each on 16 vCPUs (Intel Xeon).", "Of these, the runs added for the analysis of the shells (methods run: r²SCAN+rVV10) used 5.6 vCPU-minutes.", "Of these, the runs added for the analysis of the band edges (methods run: r²SCAN+rVV10) used 5.1 vCPU-minutes.", "A calculation may also rest on runs that weren't added for it."]}}